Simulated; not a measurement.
{"material": "Pa-3 PdAs₂(100) on I4/m Ga₂Te₅(121)", "family": "metals on semiconductors and insulators", "design": {"substrate": "Ga2Te5", "film": "PdAs2", "fit": 1}, "method": "One abrupt interface between two stoichiometric slabs in vacuum, at 0 K, with the film strained to the substrate. Indices are on the axes of each space group's standard setting. Each crystal was relaxed beforehand in r²SCAN+rVV10 in VASP. The learned potential PET-MAD ranked its faces and endings, and with D3 chose the arrangement, and but for magnetic metals and some other magnets set the film's thinning and inner displacements and each slab's far face, which DFT holds as they are. r²SCAN+rVV10 in our DFT code (PAW, 480 eV, dipole correction) relaxed up to 6 Å on each side of the interface, and the same atoms of each slab alone, for up to three pairs of endings. The values are those of the pair with the highest work of separation less the cost of its two cuts, which is the potential's less what the bare slabs gain in DFT. Band edges are those of the unstrained bulk crystals in HSE06, plus any spin–orbit shift from r²SCAN in VASP, lined up by the atoms' potentials in each slab's middle, and followed to the interface along any field there.", "check_against_measurements": {"summary": "The barriers were compared with published measurements on 249 pairs, whatever face was measured and with a pair's two barriers related by its measured gap, and were 0.45 eV off for electrons and 0.53 for holes (root mean square), with the largest misses on wide gaps. Their differences between two substrates under one metal beat predicting none, though for electrons only narrowly without the gaps of over 5 eV, but those between two metals on one substrate didn't: they were 0.44 eV off against 0.38, though 70% of those measured at 0.2 eV or more had the right sign. The works were compared with those of 62 pairs, mostly from liquid drops on ceramics or glass and then raised by 28% (the median by which the solid metals' calculated surface energies exceed their liquids' measured surface tensions), and were 0.76 J/m² too high on average, most of all on nitrides, SiC and diamond, and their differences were worse than predicting none (1.04 against 0.54 J/m²). The dipole is unchecked. Where two metals' barriers were calculated to differ by 0.65 eV or more, the measured difference was typically a third of that, so a ranking of metals is the calculation's, and may not hold in real contacts. The 25 electron barriers that were calculated at 0.6 eV or less, with 1.5 eV or more for holes, were 0.5 eV too low on average. About a fifth of the library was added after this comparison: most of its magnets, ordered alloys and semimetals, every crystal of over 24 atoms, and those with Pr, Nd or a noble gas. Eleven electron barriers with those metals, seven of them Cr's, were then 0.77 eV off, or 0.43 without Cr on BN, which was 2.2 eV too low. Three more were stopped unfinished.", "properties": {"electron barrier": {"bar": "missed, with an error in a change of substrate of 0.63 eV, against a bar of 0.40 and 1.31 for predicting no change", "least_change_taken_as_resolved": "0.65 eV"}, "hole barrier": {"bar": "missed, with an error in a change of substrate of 0.80 eV, against a bar of 0.40 and 1.71 for predicting no change", "least_change_taken_as_resolved": "0.8 eV"}}, "failed": {"a barrier's change between two metals on one substrate": "an error of 0.44 eV, against a bar of 0.40 and 0.38 for predicting no change", "work of separation": "an error in a change of 1.04 J/m², against a bar of 0.45 and 0.54 for predicting no change"}}, "known_limit": "Against measurements of liquid metals on crystals with a gap, this method's works of separation did worse than predicting no change. They are those of ideal, clean faces, and can be many times the measured ones, above all on diamond, SiC and nitrides.", "warnings": ["Nothing tests how far the two crystals would react in time, or whether this interface could be grown. Other faces, endings or oxygen contents can give very different values."], "substrate": {"formula": "Ga2Te5", "space_group": "I4/m", "lattice_lengths_A": [8.016, 8.016, 6.861], "face": "(121)", "cells_in_the_ending": 1, "outer_planes_before_relaxing": "Ga, Te at 0.3 Å, Te₃ at 0.8 Å, Te at 1.3 Å", "on_the_relaxed_bare_face": "each element's outermost atom lies at a depth of 0.0 Å for Te and 0.7 Å for Ga", "hse06_gap_eV": 1.5, "r2scan_rvv10_gap_without_spin_orbit_coupling_eV": 1.18, "spin_orbit_coupling_included": true, "bare_ionisation_energy_eV": 5.74, "bare_electron_affinity_eV": 4.24}, "film": {"formula": "PdAs2", "space_group": "Pa-3", "lattice_lengths_A": [6.01, 6.01, 6.01], "face": "(100)", "cells_in_the_ending": 1, "outer_planes_before_relaxing": "As₂, Pd₂ at 0.7 Å, As₂ at 1.4 Å", "on_the_relaxed_bare_face": "each element's outermost atom lies at a depth of 0.0 Å for As and 0.9 Å for Pd", "note": "The lattice lengths are the unstrained crystal's, and the bare levels the strained film's.", "bare_work_function_eV": 5.2}, "fit": "4 cells of PdAs₂(100) on 2 of Ga₂Te₅(121), with [001] along [11-3], in 138.8 Å² and 194 atoms; the film is strained by −1.4% and −2.6% in the plane and +1.5% along its normal", "values": {"electron_barrier_eV": 0.93, "hole_barrier_eV": 0.56, "work_of_separation_J_per_m2": 0.77, "shortest_distance_across_A": 2.42, "interface_dipole_eV": 0.02}, "standard_errors": {}, "definitions": {"electron_barrier_eV": "The substrate's conduction edge less the Fermi level.", "hole_barrier_eV": "The Fermi level less the substrate's valence edge.", "work_of_separation_J_per_m2": "The energy to part the interface into two relaxed slabs, with the film still strained.", "shortest_distance_across_A": "The shortest distance between an atom of the substrate and one of the film.", "interface_dipole_eV": "How far joining raises the film's levels against the substrate's, from where a common vacuum level puts them."}, "search": ["the learned potential PET-MAD, with D3's dispersion, relaxed 32 placings, and has a work of separation of 0.85 J/m² for this one", "Ga₂Te₅ ends, before relaxing and in one cell of its face, in Ga, Te at 0.3 Å, Te₃ at 0.8 Å, Te at 1.3 Å", "PdAs₂ ends, before relaxing and in one cell of its face, in As₂, Pd₂ at 0.7 Å, As₂ at 1.4 Å"], "other_endings": [], "bonding": "shortest distance across 2.42 Å (As–Ga, the film's atom first); contacts within 1.17 times their covalent radii and 0.7 Å of both atoms' shortest: As–Ga 0.7 per nm² at 2.42 Å, Pd–Ga 0.7 per nm² at 2.47 Å, As–Te 2.9 per nm² at 2.62–2.77 Å, Pd–Te 2.2 per nm² at 2.71–2.85 Å", "structure": {"cell_A": [[-5.329, 10.472, 0.0], [-7.922, -10.472, 0.0], [0.0, 0.0, 46.08]], "symbols": "Ga Te Te Te Te Te Ga Ga Te Te Te Te Te Ga Ga Te Te Te Te Te Ga Ga Te Te Te Te Te Ga Ga Te Te Te Te Te Ga Ga Te Te Te Te Te Ga Ga Te Te Te Te Te Ga Ga Te Te Te Te Te Ga Ga Te Te Te Te Te Ga Ga Te Te Te Te Te Ga Ga Te Te Te Te Te Ga Ga Te Te Te Te Te Ga Ga Te Te Te Te Te Ga Ga Te Te Te Te Te Ga As As Pd Pd As As As As Pd Pd As As As As Pd Pd As As As As Pd Pd As As As As Pd Pd As As As As Pd Pd As As As As Pd Pd As As As As Pd Pd As As As As Pd Pd As As As As Pd Pd As As As As Pd Pd As As As As Pd Pd As As As As Pd Pd As As As As Pd Pd As As As As Pd Pd As As As As Pd Pd As As", "substrate_atoms": 98, "positions_from_the_learned_potential_A": [[-8.05, -5.01, 7.33], [-10.44, -4.46, 6.62], [-3.81, 0.03, 7.05], [-0.94, 1.81, 7.38], [-5.25, 3.42, 7.19], [-5.69, 7.82, 7.71], [-9.64, -2.3, 7.87], [-4.53, 0.23, 9.52], [-0.58, 0.56, 9.84], [-8.65, -5.49, 10.28], [-4.85, 6.8, 10.44], [-10.28, -2.06, 10.48], [-3.79, 2.4, 10.87], [-7.68, -7.74, 11.19], [-9.46, -5.27, 12.78], [-4.15, 5.51, 13.08], [-12.2, -0.51, 13.44], [-3.07, 1.2, 13.57], [-8.5, -7.56, 13.7], [-8.62, -3.11, 14.07], [-11.23, -2.8, 14.37], [-13.01, -0.33, 15.96], [-9.0, -0.02, 16.26], [-2.5, 4.42, 16.62], [-7.92, -4.34, 16.75], [-4.13, 7.85, 16.88], [-5.55, 1.82, 17.24], [-1.54, 2.13, 17.54], [-3.31, 4.6, 19.13], [-5.92, 4.91, 19.44], [-7.35, -1.11, 19.8], [-4.85, 0.6, 19.93], [-2.35, 2.32, 20.06], [-10.4, -3.71, 20.42], [-5.09, 7.07, 20.72], [-8.16, -0.91, 22.3], [-10.76, -0.63, 22.7], [-4.18, 3.79, 23.03], [-9.62, -4.99, 23.01], [-7.18, -3.2, 23.23], [-0.63, 1.15, 23.66], [-3.19, 1.5, 23.96], [-4.86, 4.05, 25.6], [-8.9, -6.31, 25.62], [-9.15, -1.53, 26.7], [-6.63, -0.11, 26.39], [-4.01, 1.72, 26.51], [-4.14, 6.62, 26.42], [-8.32, -4.01, 26.72], [-6.76, 5.46, 7.33], [-3.81, -4.46, 6.62], [-10.44, 0.03, 7.05], [-7.57, 1.81, 7.38], [-6.55, -7.05, 7.19], [-6.99, -2.65, 7.71], [-3.02, -2.3, 7.87], [-11.16, 0.23, 9.52], [-7.21, 0.56, 9.84], [-7.35, 4.99, 10.28], [-6.14, -3.67, 10.44], [-3.65, -2.06, 10.48], [-10.42, 2.4, 10.87], [-6.39, 2.73, 11.19], [-8.16, 5.2, 12.78], [-5.44, -4.96, 13.08], [-5.57, -0.51, 13.44], [-9.7, 1.2, 13.57], [-7.2, 2.92, 13.7], [-7.33, 7.36, 14.07], [-4.61, -2.8, 14.37], [-6.39, -0.33, 15.96], [-2.37, -0.02, 16.26], [-9.12, 4.42, 16.62], [-6.63, 6.14, 16.75], [-5.42, -2.62, 16.88], [-6.85, -8.65, 17.24], [-8.16, 2.13, 17.54], [-4.61, -5.87, 19.13], [-7.22, -5.56, 19.44], [-6.05, 9.36, 19.8], [-11.47, 0.6, 19.93], [-8.98, 2.32, 20.06], [-3.77, -3.71, 20.42], [-6.39, -3.4, 20.72], [-1.51, -0.89, 22.32], [-4.12, -0.62, 22.66], [-5.52, -6.67, 23.16], [-8.33, 5.53, 23.13], [-5.89, 7.26, 23.22], [-7.25, 1.23, 23.46], [-9.81, 1.5, 23.94], [-6.25, -6.44, 25.7], [-7.49, 4.26, 25.68], [-2.75, -2.0, 26.4], [-0.57, -0.36, 26.82], [-10.35, 1.88, 26.61], [-5.7, -4.03, 26.73], [-6.69, 6.27, 27.24], [-1.12, -0.48, 39.45], [-6.44, 6.72, 39.46], [-10.69, 0.5, 38.61], [-4.15, 7.01, 38.61], [-12.51, -1.1, 38.06], [-7.02, -8.23, 38.07], [-1.75, 0.87, 36.36], [-7.18, 8.02, 36.36], [-9.39, -2.16, 35.65], [-5.44, 9.63, 35.65], [-11.72, -2.54, 34.92], [-11.63, 0.77, 34.92], [-1.01, -0.56, 33.31], [-6.45, 6.62, 33.34], [-10.72, 0.46, 32.59], [-4.11, 7.02, 32.59], [-12.46, -1.14, 31.82], [-7.04, -8.31, 31.93], [-1.72, 0.96, 30.17], [-1.83, -2.42, 30.21], [-9.4, -2.13, 29.54], [-5.44, 9.64, 29.47], [-11.74, -2.62, 28.86], [-11.67, 0.91, 28.89], [-3.78, 4.75, 39.45], [-3.77, 1.49, 39.46], [-8.03, -4.74, 38.61], [-1.48, 1.78, 38.61], [-9.85, -6.34, 38.06], [-9.69, -2.99, 38.07], [-4.41, 6.1, 36.36], [-4.51, 2.78, 36.36], [-6.72, -7.39, 35.65], [-2.77, 4.39, 35.65], [-9.05, -7.78, 34.92], [-8.97, -4.47, 34.92], [-3.7, 4.7, 33.34], [-3.78, 1.38, 33.33], [-8.05, -4.75, 32.6], [-1.45, 1.76, 32.6], [-9.78, -6.39, 31.93], [-9.69, -3.04, 31.86], [-4.46, 6.05, 30.3], [-4.56, 2.84, 30.24], [-6.78, -7.35, 29.66], [-2.78, 4.38, 29.67], [-9.06, -7.65, 28.75], [-9.04, -4.48, 28.98], [-6.41, -3.1, 39.45], [-6.4, -6.37, 39.46], [-2.73, -2.12, 38.61], [-9.44, 4.4, 38.61], [-4.56, -3.72, 38.06], [-4.39, -0.37, 38.07], [-7.04, -1.75, 36.36], [-7.14, -5.07, 36.36], [-6.76, 5.7, 35.65], [-5.4, -3.46, 35.65], [-9.09, 5.31, 34.92], [-3.68, -1.85, 34.92], [-6.3, -3.16, 33.31], [-6.42, -6.46, 33.34], [-2.76, -2.14, 32.57], [-9.41, 4.4, 32.62], [-4.49, -3.76, 31.84], [-4.39, -0.43, 31.88], [-7.05, -1.77, 30.22], [-7.13, -5.05, 30.29], [-6.8, 5.71, 29.63], [-5.37, -3.5, 29.51], [-9.08, 5.23, 28.78], [-3.73, -1.76, 28.89], [-9.08, 2.13, 39.45], [-9.07, -1.13, 39.46], [-5.4, 3.12, 38.61], [-6.78, -0.84, 38.61], [-7.22, 1.52, 38.06], [-7.06, 4.86, 38.07], [-9.71, 3.48, 36.36], [-9.81, 0.16, 36.36], [-4.09, 0.46, 35.65], [-8.06, 1.77, 35.65], [-6.43, 0.07, 34.92], [-6.34, 3.38, 34.92], [-9.01, 2.08, 33.35], [-9.07, -1.24, 33.32], [-5.43, 3.09, 32.62], [-6.74, -0.85, 32.58], [-7.16, 1.49, 31.93], [-7.08, 4.79, 31.92], [-9.73, 3.5, 30.28], [-9.79, 0.2, 30.24], [-4.08, 0.54, 29.58], [-8.07, 1.84, 29.65], [-6.42, 0.2, 28.99], [-6.4, 3.43, 28.78]], "relaxed_positions_A": [[-8.05, -5.01, 7.33], [-10.44, -4.46, 6.62], [-3.81, 0.03, 7.05], [-0.94, 1.81, 7.38], [-5.25, 3.42, 7.19], [-5.69, 7.82, 7.71], [-9.64, -2.3, 7.87], [-4.53, 0.23, 9.52], [-0.58, 0.56, 9.84], [-8.65, -5.49, 10.28], [-4.85, 6.8, 10.44], [-10.28, -2.06, 10.48], [-3.79, 2.4, 10.87], [-7.68, -7.74, 11.19], [-9.46, -5.27, 12.78], [-4.15, 5.51, 13.08], [-12.2, -0.51, 13.44], [-3.07, 1.2, 13.57], [-8.5, -7.56, 13.7], [-8.62, -3.11, 14.07], [-11.23, -2.8, 14.37], [-13.01, -0.33, 15.96], [-9.0, -0.02, 16.26], [-2.5, 4.42, 16.62], [-7.92, -4.34, 16.75], [-4.13, 7.85, 16.88], [-5.55, 1.82, 17.24], [-1.54, 2.13, 17.54], [-3.31, 4.6, 19.13], [-5.92, 4.91, 19.44], [-7.35, -1.11, 19.8], [-4.85, 0.6, 19.93], [-2.35, 2.32, 20.06], [-10.4, -3.71, 20.42], [-5.09, 7.07, 20.72], [-8.17, -0.92, 22.3], [-10.77, -0.64, 22.69], [-4.18, 3.77, 23.04], [-9.61, -4.99, 23.0], [-7.19, -3.21, 23.23], [-0.66, 1.13, 23.67], [-3.22, 1.47, 23.97], [-4.88, 4.03, 25.59], [-8.93, -6.29, 25.6], [-9.2, -1.5, 26.78], [-6.71, 0.01, 26.42], [-4.06, 1.71, 26.54], [-4.15, 6.62, 26.44], [-8.36, -3.99, 26.71], [-6.76, 5.46, 7.33], [-3.81, -4.46, 6.62], [-10.44, 0.03, 7.05], [-7.57, 1.81, 7.38], [-6.55, -7.05, 7.19], [-6.99, -2.65, 7.71], [-3.02, -2.3, 7.87], [-11.16, 0.23, 9.52], [-7.21, 0.56, 9.84], [-7.35, 4.99, 10.28], [-6.14, -3.67, 10.44], [-3.65, -2.06, 10.48], [-10.42, 2.4, 10.87], [-6.39, 2.73, 11.19], [-8.16, 5.2, 12.78], [-5.44, -4.96, 13.08], [-5.57, -0.51, 13.44], [-9.7, 1.2, 13.57], [-7.2, 2.92, 13.7], [-7.33, 7.36, 14.07], [-4.61, -2.8, 14.37], [-6.39, -0.33, 15.96], [-2.37, -0.02, 16.26], [-9.12, 4.42, 16.62], [-6.63, 6.14, 16.75], [-5.42, -2.62, 16.88], [-6.85, -8.65, 17.24], [-8.16, 2.13, 17.54], [-4.61, -5.87, 19.13], [-7.22, -5.56, 19.44], [-6.05, 9.36, 19.8], [-11.47, 0.6, 19.93], [-8.98, 2.32, 20.06], [-3.77, -3.71, 20.42], [-6.39, -3.4, 20.72], [-1.53, -0.91, 22.31], [-4.14, -0.64, 22.66], [-5.52, -6.67, 23.22], [-8.32, 5.51, 23.13], [-5.9, 7.24, 23.23], [-7.29, 1.25, 23.42], [-9.83, 1.48, 23.94], [-6.28, -6.42, 25.75], [-7.51, 4.26, 25.71], [-2.75, -2.01, 26.42], [-0.62, -0.28, 26.88], [-10.35, 1.89, 26.67], [-5.76, -3.98, 26.77], [-6.67, 6.27, 27.25], [-1.11, -0.47, 39.44], [-6.44, 6.73, 39.44], [-10.69, 0.51, 38.6], [-4.15, 7.03, 38.6], [-12.51, -1.09, 38.05], [-7.02, -8.22, 38.06], [-1.74, 0.88, 36.35], [-7.18, 8.03, 36.35], [-9.38, -2.14, 35.63], [-5.43, 9.64, 35.63], [-11.72, -2.53, 34.91], [-11.63, 0.78, 34.91], [-0.99, -0.57, 33.31], [-6.43, 6.63, 33.34], [-10.7, 0.46, 32.59], [-4.1, 7.01, 32.58], [-12.44, -1.15, 31.82], [-7.03, -8.32, 31.94], [-1.69, 0.94, 30.21], [-1.83, -2.42, 30.22], [-9.4, -2.13, 29.55], [-5.42, 9.64, 29.48], [-11.73, -2.6, 28.88], [-11.64, 0.92, 28.92], [-3.78, 4.76, 39.44], [-3.77, 1.5, 39.44], [-8.02, -4.73, 38.6], [-1.48, 1.79, 38.6], [-9.85, -6.32, 38.05], [-9.68, -2.98, 38.06], [-4.41, 6.11, 36.35], [-4.51, 2.79, 36.35], [-6.72, -7.38, 35.63], [-2.77, 4.4, 35.63], [-9.05, -7.77, 34.91], [-8.97, -4.46, 34.91], [-3.67, 4.7, 33.32], [-3.78, 1.37, 33.32], [-8.03, -4.75, 32.6], [-1.44, 1.74, 32.62], [-9.74, -6.43, 31.93], [-9.67, -3.05, 31.87], [-4.45, 6.04, 30.29], [-4.57, 2.83, 30.28], [-6.75, -7.33, 29.7], [-2.77, 4.36, 29.71], [-9.02, -7.63, 28.78], [-9.05, -4.48, 28.98], [-6.41, -3.09, 39.44], [-6.4, -6.36, 39.44], [-2.73, -2.11, 38.6], [-9.44, 4.41, 38.6], [-4.55, -3.71, 38.05], [-4.39, -0.36, 38.06], [-7.04, -1.74, 36.35], [-7.14, -5.06, 36.35], [-6.75, 5.71, 35.63], [-5.4, -3.45, 35.63], [-9.09, 5.32, 34.91], [-3.67, -1.84, 34.91], [-6.28, -3.15, 33.31], [-6.41, -6.48, 33.33], [-2.74, -2.14, 32.57], [-9.4, 4.4, 32.62], [-4.48, -3.77, 31.84], [-4.37, -0.44, 31.87], [-7.03, -1.8, 30.21], [-7.13, -5.04, 30.28], [-6.79, 5.71, 29.65], [-5.36, -3.51, 29.51], [-9.06, 5.22, 28.78], [-3.73, -1.76, 28.89], [-9.07, 2.15, 39.44], [-9.06, -1.12, 39.44], [-5.4, 3.13, 38.6], [-6.78, -0.83, 38.6], [-7.22, 1.53, 38.05], [-7.06, 4.87, 38.06], [-9.7, 3.5, 36.35], [-9.8, 0.18, 36.35], [-4.09, 0.47, 35.63], [-8.06, 1.79, 35.63], [-6.42, 0.09, 34.91], [-6.34, 3.4, 34.91], [-8.99, 2.08, 33.33], [-9.07, -1.24, 33.32], [-5.41, 3.09, 32.63], [-6.73, -0.86, 32.56], [-7.14, 1.48, 31.94], [-7.07, 4.8, 31.93], [-9.7, 3.52, 30.3], [-9.77, 0.19, 30.26], [-4.05, 0.55, 29.58], [-8.04, 1.83, 29.69], [-6.4, 0.18, 29.02], [-6.38, 3.44, 28.8]], "largest_force_eV_per_A": 0.011}, "run_times": ["structure search with the learned potential PET-MAD and D3 (194 atoms): 335 s on 16 vCPUs (AMD EPYC).", "r²SCAN+rVV10 potentials and edges of a bulk crystal in our DFT code (7 atoms): 7 s on 16 vCPUs (Intel Xeon).", "HSE06 band edges of a bulk crystal in our DFT code (7 atoms): 8 s on 16 vCPUs (AMD EPYC).", "r²SCAN+rVV10 relaxation of a slab in our DFT code, 3 runs (96 to 194 atoms): 123 to 1,319 s each on 16 vCPUs (AMD EPYC).", "r²SCAN+rVV10 single point of a slab in our DFT code (194 atoms): 532 s on 60 vCPUs (Intel Xeon).", "r²SCAN+rVV10 single point of a slab in our DFT code, 2 runs (96 to 98 atoms): 176 to 178 s each on 16 vCPUs (AMD EPYC)."]}